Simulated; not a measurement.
{"formula": "FrAs2Se4", "space_group": "P-1", "property": "orbital make-up of the electronic states", "method": {"name": "r²SCAN+rVV10, with Löwdin's projections of the states", "program": "our DFT code", "known_error": "In our tests on 61 crystals, our DFT code and VASP agreed within 0.05 eV on a centre and 1 point on a share nine times in ten, but another choice of orbitals often changes a share by 10 to 60% of itself, and typically moves a centre by 0.1 eV, or by 0.3 for an early metal's d and 0.7 for a metal's p."}, "notes": ["Our DFT code projects the states on free atoms' orbitals, made orthogonal by Löwdin's method, and our own script averages over energy, so counts and shares are approximate.", "A shell's centre is the mean energy of the middle 80% of its filled states, over all its element's atoms, and its marks are the means around their 10% and 90% points. Its count includes its share of the bonds, so a formally empty shell has one too.", "Energies are from the valence-band top, and states are counted down to −17 eV. A shell may have gaps between its marks, so its centre is a mean and needn't be a level. Weight in a distant band can pull a mark far out, and the centre too.", "The shares of the highest filled and the lowest empty state are means over any states that are degenerate with them. Those within 0.3 eV can differ, since a flatter band nearby can outweigh that state.", "The rest of the states lies in shells that aren't named, such as most elements' outer s, or in no orbital, as between the atoms. Most metals' empty p shells aren't projected on, so their neighbours' counts and shares take in part of that weight.", "These states are calculated without spin–orbit coupling, which would split Se 4p.", "The remaining notes are on the crystal's structure and ground state.", "Nearly all the compounds of Fr from which the hull is built are copies of like elements' compounds, so a missing competing phase is likelier than usual.", "The gap in r²SCAN+rVV10 is typically 20 to 30% too narrow, by our tests."], "structure": {"cell": {"a": 6.657, "b": 6.648, "c": 9.881, "alpha": 89.64, "beta": 99.45, "gamma": 104.65}, "sites": [["Fr", "2i", 0.1658, 0.3264, 0.4307], ["As", "2i", 0.1834, 0.3584, 0.9494], ["As", "2i", 0.4035, 0.8926, 0.1737], ["Se", "2i", 0.0706, 0.8117, 0.2548], ["Se", "2i", 0.1639, 0.7068, 0.9094], ["Se", "2i", 0.4164, 0.9159, 0.5915], ["Se", "2i", 0.4756, 0.4191, 0.7911]], "relaxed_in": "r²SCAN+rVV10", "starting_structure": "a guess, made by putting other elements into another crystal's structure, with its cell estimated from like compounds, by learned potentials and a fit to DFT's volumes"}, "values": {"filled_shells": {"As 4s": {"electrons_per_atom": 1.9, "centre_eV": -10.24, "lower_mark_eV": -14.5, "upper_mark_eV": -2.9}, "As 4p": {"electrons_per_atom": 2.8, "centre_eV": null, "lower_mark_eV": null, "upper_mark_eV": -1.6}, "Se 4p": {"electrons_per_atom": 4.4, "centre_eV": -2.32, "lower_mark_eV": -6.0, "upper_mark_eV": -0.4}}, "shares_within_0.3_eV_of_the_valence_band_top_percent": {"Se 4p": 85, "As 4s": 6, "As 4p": 6, "the rest": 3}, "shares_within_0.3_eV_of_the_conduction_band_bottom_percent": {"Se 4p": 51, "As 4p": 33, "As 4s": 3, "the rest": 13}, "shares_of_the_highest_filled_state_percent": {"Se 4p": 85, "As 4p": 7, "As 4s": 5, "the rest": 3}, "shares_of_the_lowest_empty_state_percent": {"Se 4p": 51, "As 4p": 32, "As 4s": 5, "the rest": 12}}, "ground_state": {"method": "r²SCAN+rVV10", "program": "our DFT code", "energy_above_hull_meV_per_atom": 11, "magnetic_order": "none"}, "notes_on_the_results": {"notes": ["Part of As 4p lies far down, among the s bands, which pull its lower mark down to −10.5 eV, and can pull its centre too, which comes out at −3.92 eV, so neither is given as a value."]}, "run_times": {"this_property": ["Our DFT code, r²SCAN+rVV10 single point with density of states (14 atoms, 48 k-points, 486-point k-mesh for the density of states): 2.1 min on 16 vCPUs (Intel Xeon)."]}}